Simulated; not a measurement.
{"series": "Adsorption of the compounds SiX4 on fluorinated anatase TiO₂(101), with 5.2 terminal F and 5.2 bridging F per nm², beyond DFT", "what_changes": "the ligands", "about": "These values are gathered from the members' own records, and the series may have further members that aren't given here. A pair of members is compared in the methods that have both. The methods disagree on it if two put it in opposite orders, each by more than any stated margin, and it's otherwise too close to tell if one is within that margin. Signs are counted likewise. A percentage is null where the mean size is within the margin. Agreement between methods doesn't show that they're right.", "quantities": [{"quantity": "adsorption energy, in eV", "methods_and_checks": ["Plane-wave PAW DFT, with one adsorbate in a periodic slab's cell. A learned potential proposed the poses, r²SCAN+rVV10 relaxed the best, and the other functionals took its lowest structure, which they relaxed again on metals and left as it was elsewhere, so another form may be lower in them. Each value is for the lowest structure found in which the adsorbate stays whole, counted from the clean slab and the free adsorbate, and is negative for binding. A member that reacted in every start, or in effect in its lowest structure, is missing. Reactions weren't searched for and no barrier was calculated, so a member with no remark on a lower product may be only metastable too. Members can also differ in their cell, as each one's coverage shows, and unlike surfaces in their slab's thickness and in how fully they're ended. The methods beyond DFT are single points on r²SCAN+rVV10's structures. The RPA takes the whole slab and PBEsol's orbitals, and rSE adds renormalised single excitations. A CCSD(T)-corrected value is RPA+rSE's on the slab, or failing that r²SCAN+rVV10's, plus CCSD(T)'s difference from it on a capped cluster."], "members": [{"member": "SiH4", "note": "0.9 per nm²; no bond to the surface; in r²SCAN+rVV10 its class is unchecked against measurements; in RPA+rSE its class is unchecked against measurements", "RPA+rSE": -0.2, "RPA": -0.14, "r²SCAN+rVV10": -0.19, "rev-vdW-DF2": -0.15, "RPBE-D3": -0.2, "HSE06-D3": -0.26, "ωB97M-V": -0.2}, {"member": "SiCl4", "note": "0.9 per nm²; no bond to the surface; in r²SCAN+rVV10 its class is unchecked against measurements; in RPA+rSE its class is unchecked against measurements", "RPA+rSE": -0.36, "RPA": -0.29, "r²SCAN+rVV10": -0.36, "rev-vdW-DF2": -0.27, "RPBE-D3": -0.34, "HSE06-D3": -0.49, "ωB97M-V": -0.37}], "agreement": {"margin": 0.05, "all methods": {"on_each_member's_sign": {"agree": 2, "disagree": 0}, "on_each_pair's_order": {"agree": 1, "disagree": 0}}, "RPA against RPA+rSE": {"on_each_member's_sign": {"agree": 2, "disagree": 0}, "on_each_pair's_order": {"agree": 1, "disagree": 0}, "mean_difference": 0.065, "mean_absolute_difference_as_percent_of_the_mean_size": 23.2, "mean_absolute_difference_in_changes_between_members_as_percent_of_their_mean_size": 6.3}, "r²SCAN+rVV10 against RPA+rSE": {"on_each_member's_sign": {"agree": 2, "disagree": 0}, "on_each_pair's_order": {"agree": 1, "disagree": 0}, "mean_difference": 0.005, "mean_absolute_difference_as_percent_of_the_mean_size": 1.8, "mean_absolute_difference_in_changes_between_members_as_percent_of_their_mean_size": 6.3}, "rev-vdW-DF2 against RPA+rSE": {"on_each_member's_sign": {"agree": 2, "disagree": 0}, "on_each_pair's_order": {"agree": 1, "disagree": 0}, "mean_difference": 0.07, "mean_absolute_difference_as_percent_of_the_mean_size": 25.0, "mean_absolute_difference_in_changes_between_members_as_percent_of_their_mean_size": 25.0}, "RPBE-D3 against RPA+rSE": {"on_each_member's_sign": {"agree": 2, "disagree": 0}, "on_each_pair's_order": {"agree": 1, "disagree": 0}, "mean_difference": 0.01, "mean_absolute_difference_as_percent_of_the_mean_size": 3.6, "mean_absolute_difference_in_changes_between_members_as_percent_of_their_mean_size": 12.5}, "HSE06-D3 against RPA+rSE": {"on_each_member's_sign": {"agree": 2, "disagree": 0}, "on_each_pair's_order": {"agree": 1, "disagree": 0}, "mean_difference": -0.095, "mean_absolute_difference_as_percent_of_the_mean_size": 33.9, "mean_absolute_difference_in_changes_between_members_as_percent_of_their_mean_size": 43.8}, "ωB97M-V against RPA+rSE": {"on_each_member's_sign": {"agree": 2, "disagree": 0}, "on_each_pair's_order": {"agree": 1, "disagree": 0}, "mean_difference": -0.005, "mean_absolute_difference_as_percent_of_the_mean_size": 1.8, "mean_absolute_difference_in_changes_between_members_as_percent_of_their_mean_size": 6.3}}}]}